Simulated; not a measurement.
{"material": "I4/mmm Sm₂O₂Te(102) on P4/nmm NdSF(001)", "family": "junctions of semiconductors and insulators", "design": {"substrate": "NdSF", "film": "Sm2O2Te", "fit": 1}, "method": "One abrupt interface between two stoichiometric slabs in vacuum, at 0 K, with the film strained to the substrate. Indices are on the axes of each space group's standard setting. Each crystal was relaxed beforehand in r²SCAN+rVV10 in VASP. The learned potential PET-MAD ranked its faces and endings, and with D3 chose the arrangement, and but for magnetic metals and some other magnets set the film's thinning and inner displacements and each slab's far face, which DFT holds as they are. r²SCAN+rVV10 in our DFT code (PAW, 480 eV, dipole correction) relaxed up to 6 Å on each side of the interface, and the same atoms of each slab alone, for up to three pairs of endings. The values are those of the pair with the highest work of separation less the cost of its two cuts, which is the potential's less what the bare slabs gain in DFT. Band edges are those of the unstrained bulk crystals in HSE06, plus any spin–orbit shift from r²SCAN in VASP, lined up by the atoms' potentials in each slab's middle, and followed to the interface along any field there.", "check_against_measurements": {"summary": "The valence offsets were compared with published measurements on 103 pairs, whatever face was measured, and the conduction offsets on 40, many of them derived from measured gaps. They were 0.91 and 0.93 eV off (root mean square). Half of the valence offsets were within 0.38 eV, but 19 missed by over 1 eV, and the worst by 3.9 eV. Sorted afterwards, those with a face that is said to be made neutral by a partly filled plane, or with a warning of a field, did no better than predicting no change, and those with a gap of over 6 eV were about 1.2 eV off. The work and the dipole are unchecked. About a fifth of the library was added after this comparison: most of its magnets, ordered alloys and semimetals, every crystal of over 24 atoms, and those with Pr, Nd or a noble gas.", "properties": {"valence offset": {"bar": "missed, with a mean error in a change of 0.92 eV, against a bar of 0.35 and 1.76 for predicting no change", "least_change_taken_as_resolved": "0.95 eV"}, "conduction offset": {"bar": "missed, with a mean error in a change of 0.70 eV, against a bar of 0.35 and 1.42 for predicting no change", "least_change_taken_as_resolved": "0.95 eV"}}}, "known_limit": "Where our DFT code holds a lanthanide's 4f shell in the core, it uses pslibrary's PAW files with an added f projector. That projector was set by agreement with VASP, so a repeat in VASP isn't wholly independent.", "warnings": ["The 4f electrons of Nd and Sm are held in the core, as for a trivalent atom, by pslibrary's PAW files with an added f projector that was set by agreement with VASP.", "In real NdSF, 4f levels can lie inside this gap, which may then be narrower, and neither code has them.", "Nothing tests how far the two crystals would react in time, or whether this interface could be grown. Other faces, endings or oxygen contents can give very different values."], "caution": "Some of these results are doubtful; see the notes after them.", "substrate": {"formula": "NdSF", "space_group": "P4/nmm", "lattice_lengths_A": [3.932, 3.932, 6.899], "face": "(001)", "cells_in_the_ending": 1, "outer_planes_before_relaxing": "S, Nd at 0.9 Å, F₂ at 2.4 Å", "on_the_relaxed_bare_face": "each element's outermost atom lies at a depth of 0.0 Å for S, 0.9 Å for Nd and 2.5 Å for F", "hse06_gap_eV": 2.05, "r2scan_rvv10_gap_without_spin_orbit_coupling_eV": 1.61, "spin_orbit_coupling_included": true, "bare_ionisation_energy_eV": 6.93, "bare_electron_affinity_eV": 4.88}, "film": {"formula": "Sm2O2Te", "space_group": "I4/mmm", "lattice_lengths_A": [3.991, 3.991, 12.676], "face": "(102)", "cells_in_the_ending": 1, "outer_planes_before_relaxing": "Sm, O₂Te at 0.6 Å, Sm at 1.2 Å, Sm at 1.7 Å", "on_the_relaxed_bare_face": "each element's outermost atom lies at a depth of 0.0 Å for Sm, 0.3 Å for O and 0.4 Å for Te", "note": "The lattice lengths are the unstrained crystal's, and the bare levels the strained film's.", "hse06_gap_eV": 2.03, "r2scan_rvv10_gap_without_spin_orbit_coupling_eV": 1.81, "spin_orbit_coupling_included": true, "bare_ionisation_energy_eV": 4.05, "bare_electron_affinity_eV": 2.03}, "fit": "1 cell of Sm₂O₂Te(102) on 4 of NdSF(001), with [010] along [100], in 61.8 Å² and 127 atoms; the film is strained by +5.0% and −1.5% in the plane and −1.2% along its normal", "values": {"valence_offset_eV": 1.51, "conduction_offset_eV": 1.48, "work_of_separation_J_per_m2": 0.92, "shortest_distance_across_A": 2.4, "interface_dipole_eV": -1.36, "alignment": "staggered (type II), with the lower conduction edge in NdSF and the higher valence edge in Sm₂O₂Te"}, "standard_errors": {}, "definitions": {"valence_offset_eV": "The film's valence edge less the substrate's.", "conduction_offset_eV": "The film's conduction edge less the substrate's.", "work_of_separation_J_per_m2": "The energy to part the interface into two relaxed slabs, with the film still strained.", "shortest_distance_across_A": "The shortest distance between an atom of the substrate and one of the film.", "interface_dipole_eV": "How far joining raises the film's levels against the substrate's, from where a common vacuum level puts them."}, "search": ["the learned potential PET-MAD, with D3's dispersion, relaxed 32 placings, and has a work of separation of 0.99 J/m² for this one", "NdSF ends, before relaxing and in one cell of its face, in S, Nd at 0.9 Å, F₂ at 2.4 Å", "Sm₂O₂Te ends, before relaxing and in one cell of its face, in Sm, O₂Te at 0.6 Å, Sm at 1.2 Å, Sm at 1.7 Å", "the potential has no spin, and was given La in place of Nd and Y in place of Sm"], "other_endings": [], "bonding": "shortest distance across 2.40 Å (O–Nd, the film's atom first); contacts within 1.17 times their covalent radii and 0.7 Å of both atoms' shortest: O–Nd 1.6 per nm² at 2.40 Å, Sm–S 8.1 per nm² at 2.73–3.48 Å, Te–Nd 1.6 per nm² at 3.24 Å", "structure": {"cell_A": [[3.932, 0.0, 0.0], [0.0, 15.728, 0.0], [0.0, 0.0, 51.2]], "symbols": "S Nd F F Nd S S Nd F F Nd S S Nd F F Nd S S Nd F F Nd S S Nd F F Nd S S Nd F F Nd S S Nd F F Nd S S Nd F F Nd S S Nd F F Nd S S Nd F F Nd S S Nd F F Nd S S Nd F F Nd S Sm O O Te Sm Sm O O Te Sm Sm O O Te Sm Sm O O Te Sm Sm O O Te Sm Sm O O Te Sm Sm O O Te Sm Sm O O Te Sm Sm O O Te Sm Sm O O Te Sm Sm O O Te Sm", "substrate_atoms": 72, "positions_from_the_learned_potential_A": [[1.97, 15.73, 6.61], [0.01, 1.96, 7.56], [0.01, 15.72, 9.22], [1.97, 1.96, 9.22], [1.97, 15.73, 10.86], [0.0, 1.97, 11.76], [1.97, 0.0, 13.81], [0.0, 1.97, 14.66], [0.0, 0.0, 16.23], [1.97, 1.97, 16.23], [1.97, 0.0, 17.8], [0.0, 1.97, 18.66], [1.97, 0.0, 20.71], [0.0, 2.0, 21.48], [0.0, 0.0, 23.07], [1.97, 2.03, 23.16], [1.97, 0.02, 24.52], [0.0, 1.91, 25.65], [1.97, 3.93, 6.61], [0.01, 5.89, 7.56], [0.01, 3.93, 9.22], [1.97, 5.89, 9.22], [1.97, 3.93, 10.86], [0.0, 5.9, 11.76], [1.97, 3.93, 13.81], [0.0, 5.9, 14.66], [0.0, 3.93, 16.23], [1.97, 5.9, 16.23], [1.97, 3.93, 17.8], [0.0, 5.9, 18.66], [1.97, 3.93, 20.71], [0.0, 5.93, 21.63], [0.0, 3.97, 23.28], [1.97, 5.88, 23.39], [1.97, 3.92, 24.85], [0.0, 5.68, 26.19], [1.97, 7.86, 6.61], [0.01, 9.82, 7.56], [0.01, 7.86, 9.22], [1.97, 9.83, 9.22], [1.97, 7.86, 10.86], [0.0, 9.83, 11.76], [1.97, 7.86, 13.81], [0.0, 9.83, 14.66], [0.0, 7.86, 16.23], [1.97, 9.83, 16.23], [1.97, 7.86, 17.8], [0.0, 9.83, 18.66], [1.97, 7.86, 20.71], [3.93, 9.8, 21.7], [0.0, 7.77, 23.4], [1.97, 9.83, 23.32], [1.97, 7.8, 25.21], [0.0, 9.8, 25.8], [1.97, 11.8, 6.61], [0.01, 13.76, 7.56], [0.01, 11.79, 9.22], [1.97, 13.76, 9.22], [1.97, 11.79, 10.86], [0.0, 13.76, 11.76], [1.97, 11.8, 13.81], [0.0, 13.76, 14.66], [0.0, 11.8, 16.23], [1.97, 13.76, 16.23], [1.97, 11.8, 17.8], [0.0, 13.76, 18.66], [1.97, 11.8, 20.71], [0.0, 13.71, 21.51], [0.0, 11.82, 23.35], [1.97, 13.72, 23.21], [1.97, 11.81, 24.97], [0.0, 14.01, 25.77], [0.01, 13.78, 44.59], [1.97, 4.66, 44.07], [1.97, 12.86, 44.29], [1.98, 0.63, 44.27], [3.93, 3.8, 43.49], [1.97, 6.65, 42.99], [0.01, 13.6, 42.5], [0.0, 5.71, 42.45], [0.0, 9.35, 42.71], [1.97, 12.71, 42.0], [0.0, 15.67, 41.61], [1.97, 6.76, 40.84], [1.97, 14.73, 40.96], [1.97, 2.83, 41.0], [0.0, 5.96, 40.19], [1.97, 8.88, 40.05], [0.0, 0.13, 39.43], [0.0, 8.02, 39.4], [0.01, 11.94, 39.41], [1.97, 15.05, 38.7], [0.0, 2.08, 38.46], [1.97, 9.11, 37.76], [1.97, 1.27, 37.73], [1.97, 5.19, 37.74], [0.0, 8.3, 37.04], [1.97, 11.06, 36.79], [0.0, 2.36, 36.1], [0.0, 10.25, 36.07], [0.01, 14.17, 36.08], [1.97, 1.55, 35.37], [0.0, 4.31, 35.12], [1.97, 11.34, 34.43], [1.97, 3.5, 34.4], [1.97, 7.43, 34.41], [0.0, 10.53, 33.7], [1.97, 13.29, 33.46], [0.0, 4.6, 32.76], [0.0, 12.48, 32.73], [0.01, 0.68, 32.74], [1.97, 3.81, 32.08], [0.0, 6.7, 31.8], [1.97, 13.57, 31.23], [1.97, 5.86, 31.16], [1.98, 9.62, 31.21], [0.0, 12.73, 30.49], [1.97, 15.63, 30.46], [0.0, 6.95, 29.51], [0.0, 14.83, 29.72], [3.93, 3.23, 29.5], [1.97, 6.0, 28.92], [0.0, 8.94, 28.49], [1.97, 0.53, 28.37], [1.97, 7.98, 27.7], [1.97, 11.66, 28.19], [0.0, 0.17, 27.8]], "relaxed_positions_A": [[1.97, 15.73, 6.61], [0.01, 1.96, 7.56], [0.01, 15.72, 9.22], [1.97, 1.96, 9.22], [1.97, 15.73, 10.86], [0.0, 1.97, 11.76], [1.97, 0.0, 13.81], [0.0, 1.97, 14.66], [0.0, 0.0, 16.23], [1.97, 1.97, 16.23], [1.97, 0.0, 17.8], [0.0, 1.97, 18.66], [1.97, 0.0, 20.71], [0.0, 2.01, 21.46], [0.0, 0.08, 22.93], [1.97, 2.06, 23.06], [1.97, 0.04, 24.34], [0.0, 1.8, 25.56], [1.97, 3.93, 6.61], [0.01, 5.89, 7.56], [0.01, 3.93, 9.22], [1.97, 5.89, 9.22], [1.97, 3.93, 10.86], [0.0, 5.9, 11.76], [1.97, 3.93, 13.81], [0.0, 5.9, 14.66], [0.0, 3.93, 16.23], [1.97, 5.9, 16.23], [1.97, 3.93, 17.8], [0.0, 5.9, 18.66], [1.97, 3.93, 20.71], [0.0, 5.93, 21.65], [0.0, 3.95, 23.21], [1.97, 5.83, 23.31], [1.97, 3.86, 24.76], [0.0, 5.68, 25.98], [1.97, 7.86, 6.61], [0.01, 9.82, 7.56], [0.01, 7.86, 9.22], [1.97, 9.83, 9.22], [1.97, 7.86, 10.86], [0.0, 9.83, 11.76], [1.97, 7.86, 13.81], [0.0, 9.83, 14.66], [0.0, 7.86, 16.23], [1.97, 9.83, 16.23], [1.97, 7.86, 17.8], [0.0, 9.83, 18.66], [1.97, 7.86, 20.71], [3.93, 9.78, 21.65], [0.0, 7.75, 23.3], [1.97, 9.79, 23.18], [1.97, 7.8, 25.1], [0.0, 9.82, 25.59], [1.97, 11.8, 6.61], [0.01, 13.76, 7.56], [0.01, 11.79, 9.22], [1.97, 13.76, 9.22], [1.97, 11.79, 10.86], [0.0, 13.76, 11.76], [1.97, 11.8, 13.81], [0.0, 13.76, 14.66], [0.0, 11.8, 16.23], [1.97, 13.76, 16.23], [1.97, 11.8, 17.8], [0.0, 13.76, 18.66], [1.97, 11.8, 20.71], [0.0, 13.71, 21.5], [0.0, 11.73, 23.14], [1.97, 13.73, 23.0], [1.97, 11.78, 24.72], [0.0, 13.86, 25.2], [0.01, 13.96, 44.68], [1.97, 4.84, 44.16], [1.97, 13.05, 44.37], [1.98, 0.81, 44.35], [3.93, 3.99, 43.58], [1.97, 6.83, 43.08], [0.0, 13.79, 42.58], [-0.0, 5.89, 42.54], [0.0, 9.53, 42.79], [1.97, 12.89, 42.08], [0.0, 15.85, 41.7], [1.97, 6.95, 40.92], [1.97, 14.91, 41.04], [1.96, 3.02, 41.09], [0.0, 6.14, 40.28], [1.97, 9.06, 40.14], [0.0, 0.31, 39.51], [0.0, 8.2, 39.48], [0.0, 12.12, 39.5], [1.97, 15.23, 38.79], [0.0, 2.26, 38.54], [1.97, 9.29, 37.85], [1.97, 1.45, 37.82], [1.97, 5.38, 37.83], [0.0, 8.48, 37.12], [1.97, 11.24, 36.87], [0.0, 2.55, 36.18], [0.0, 10.43, 36.15], [0.0, 14.36, 36.16], [1.97, 1.74, 35.45], [0.0, 4.49, 35.21], [1.97, 11.53, 34.51], [1.97, 3.68, 34.48], [1.97, 7.61, 34.49], [0.0, 10.72, 33.79], [1.97, 13.47, 33.54], [0.0, 4.78, 32.84], [0.0, 12.66, 32.81], [0.0, 0.86, 32.82], [1.97, 3.86, 32.11], [0.0, 6.87, 31.81], [1.97, 13.76, 31.24], [1.97, 5.96, 31.12], [1.97, 9.81, 31.09], [0.0, 12.82, 30.53], [1.97, 15.94, 30.33], [0.0, 7.06, 29.4], [0.0, 14.95, 29.77], [3.93, 3.27, 29.47], [1.97, 5.99, 28.84], [0.0, 9.07, 28.34], [1.97, 0.27, 28.02], [1.97, 8.06, 27.48], [1.97, 12.11, 27.94], [0.0, -0.55, 27.59]], "largest_force_eV_per_A": 0.055}, "notes_on_the_results": {"warnings": ["The slab of Sm₂O₂Te carries a field, by which its levels are put 0.22 eV higher at the interface than in its middle. The values are less sure for that.", "In the slab of Sm₂O₂Te, the elements' potentials have shifted from the bulk's by amounts that differ by 0.63 eV, and their mean places its edges."]}, "run_times": ["structure search with the learned potential PET-MAD and D3 (127 atoms): 191 s on 16 vCPUs (AMD EPYC).", "r²SCAN+rVV10 potentials and edges of a bulk crystal in our DFT code, 2 runs (5 to 6 atoms): 4 to 14 s each on 16 vCPUs (AMD EPYC, Intel Xeon).", "HSE06 band edges of a bulk crystal in our DFT code, 2 runs (5 to 6 atoms): 16 to 119 s each on 16 vCPUs (AMD EPYC).", "r²SCAN+rVV10 relaxation of a slab in our DFT code, 3 runs (55 to 127 atoms): 66 to 1,018 s each on 16 vCPUs (AMD EPYC).", "r²SCAN+rVV10 single point of a slab in our DFT code, 3 runs (55 to 127 atoms): 55 to 200 s each on 16 vCPUs (AMD EPYC, Intel Xeon)."]}